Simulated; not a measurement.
{"series": "Al2La (C15) with any excess held in solution", "what_changes": "the composition", "about": "These values are gathered from the members' own records, and the series may have further members that aren't given here. A pair of members is compared in the methods that have both. The methods disagree on it if two put it in opposite orders, each by more than any stated margin, and it's otherwise too close to tell if one is within that margin. Signs are counted likewise. A percentage is null where the mean size is within the margin. Agreement between methods doesn't show that they're right.", "quantities": [{"quantity": "the activation energy for carrying Al through the bulk, in the direction where it's least, in eV", "methods_and_checks": ["Plane-wave DFT, on the structures of each member's meta-GGA, which began from a learned potential's search. PBEsol and RPBE are single points. An activation energy is the slope of the net transport's Arrhenius plot at 300 °C, with dilute defects in equilibrium, and includes their formation. In a compound a tracer's can be lower. This method missed its lab check. The main method differed from the measured values of 12 energies of vacancies' formation and migration by 12% on average; 5 elements' activation energies of self-diffusion by 3% on average; 5 elements' diffusion coefficients at high temperatures by a factor of 6.9 on average (all too low); 7 tracers' activation energies in compounds by 27% on average (5 too high); and 4 tracers' diffusion coefficients in compounds by a factor of 110 on average (all too low). Those are in Al, Co, Cu, Mo, MoSi2, Ni2Si, Ni3Al, NiAl, TiAl and W, and we found no firm value for Ru, Rh or Ir. Only the compounds' tracers were outside our limits. Compounds were taken as exactly stoichiometric, though a slight excess of one element can move their energies by more than these misses."], "members": [{"member": "0.2 at.% more La", "r²SCAN": 1.64, "PBEsol": 1.69, "RPBE": 1.5}, {"member": "stoichiometric", "r²SCAN": 2.31, "PBEsol": 2.34, "RPBE": 2.09}, {"member": "0.2 at.% more Al", "r²SCAN": 1.73, "PBEsol": 1.75, "RPBE": 1.55}], "agreement": {"margin": 0.05, "all methods": {"on_each_member's_sign": {"agree": 3, "disagree": 0}, "on_each_pair's_order": {"agree": 2, "disagree": 0, "too_close_to_tell": 1}}, "PBEsol against r²SCAN": {"on_each_member's_sign": {"agree": 3, "disagree": 0}, "on_each_pair's_order": {"agree": 3, "disagree": 0}, "mean_difference": 0.0333, "mean_absolute_difference_as_percent_of_the_mean_size": 1.8, "mean_absolute_difference_in_changes_between_members_as_percent_of_their_mean_size": 4.5}, "RPBE against r²SCAN": {"on_each_member's_sign": {"agree": 3, "disagree": 0}, "on_each_pair's_order": {"agree": 2, "disagree": 0, "too_close_to_tell": 1}, "mean_difference": -0.18, "mean_absolute_difference_as_percent_of_the_mean_size": 9.5, "mean_absolute_difference_in_changes_between_members_as_percent_of_their_mean_size": 11.9}}}, {"quantity": "the activation energy for carrying La through the bulk, in the direction where it's least, in eV", "methods_and_checks": ["Plane-wave DFT, on the structures of each member's meta-GGA, which began from a learned potential's search. PBEsol and RPBE are single points. An activation energy is the slope of the net transport's Arrhenius plot at 300 °C, with dilute defects in equilibrium, and includes their formation. In a compound a tracer's can be lower. This method missed its lab check. The main method differed from the measured values of 12 energies of vacancies' formation and migration by 12% on average; 5 elements' activation energies of self-diffusion by 3% on average; 5 elements' diffusion coefficients at high temperatures by a factor of 6.9 on average (all too low); 7 tracers' activation energies in compounds by 27% on average (5 too high); and 4 tracers' diffusion coefficients in compounds by a factor of 110 on average (all too low). Those are in Al, Co, Cu, Mo, MoSi2, Ni2Si, Ni3Al, NiAl, TiAl and W, and we found no firm value for Ru, Rh or Ir. Only the compounds' tracers were outside our limits. Compounds were taken as exactly stoichiometric, though a slight excess of one element can move their energies by more than these misses."], "members": [{"member": "0.2 at.% more La", "r²SCAN": 1.72, "PBEsol": 1.68, "RPBE": 1.49}, {"member": "stoichiometric", "r²SCAN": 2.02, "PBEsol": 2.17, "RPBE": 1.81}, {"member": "0.2 at.% more Al", "r²SCAN": 0.87, "PBEsol": 1.18, "RPBE": 0.77}], "agreement": {"margin": 0.05, "all methods": {"on_each_member's_sign": {"agree": 3, "disagree": 0}, "on_each_pair's_order": {"agree": 3, "disagree": 0}}, "PBEsol against r²SCAN": {"on_each_member's_sign": {"agree": 3, "disagree": 0}, "on_each_pair's_order": {"agree": 3, "disagree": 0}, "mean_difference": 0.14, "mean_absolute_difference_as_percent_of_the_mean_size": 10.8, "mean_absolute_difference_in_changes_between_members_as_percent_of_their_mean_size": 30.4}, "RPBE against r²SCAN": {"on_each_member's_sign": {"agree": 3, "disagree": 0}, "on_each_pair's_order": {"agree": 3, "disagree": 0}, "mean_difference": -0.18, "mean_absolute_difference_as_percent_of_the_mean_size": 11.7, "mean_absolute_difference_in_changes_between_members_as_percent_of_their_mean_size": 11.3}}}, {"quantity": "the activation energy for carrying whole formula units through the bulk, in the direction where it's least, in eV", "methods_and_checks": ["Plane-wave DFT, on the structures of each member's meta-GGA, which began from a learned potential's search. PBEsol and RPBE are single points. An activation energy is the slope of the net transport's Arrhenius plot at 300 °C, with dilute defects in equilibrium, and includes their formation. In a compound a tracer's can be lower. This method missed its lab check. The main method differed from the measured values of 12 energies of vacancies' formation and migration by 12% on average; 5 elements' activation energies of self-diffusion by 3% on average; 5 elements' diffusion coefficients at high temperatures by a factor of 6.9 on average (all too low); 7 tracers' activation energies in compounds by 27% on average (5 too high); and 4 tracers' diffusion coefficients in compounds by a factor of 110 on average (all too low). Those are in Al, Co, Cu, Mo, MoSi2, Ni2Si, Ni3Al, NiAl, TiAl and W, and we found no firm value for Ru, Rh or Ir. Only the compounds' tracers were outside our limits. Compounds were taken as exactly stoichiometric, though a slight excess of one element can move their energies by more than these misses."], "members": [{"member": "0.2 at.% more La", "r²SCAN": 1.72, "PBEsol": 1.68, "RPBE": 1.5}, {"member": "stoichiometric", "r²SCAN": 2.3, "PBEsol": 2.22, "RPBE": 2.09}, {"member": "0.2 at.% more Al", "r²SCAN": 1.73, "PBEsol": 1.75, "RPBE": 1.55}], "agreement": {"margin": 0.05, "all methods": {"on_each_member's_sign": {"agree": 3, "disagree": 0}, "on_each_pair's_order": {"agree": 2, "disagree": 0, "too_close_to_tell": 1}}, "PBEsol against r²SCAN": {"on_each_member's_sign": {"agree": 3, "disagree": 0}, "on_each_pair's_order": {"agree": 2, "disagree": 0, "too_close_to_tell": 1}, "mean_difference": -0.0333, "mean_absolute_difference_as_percent_of_the_mean_size": 2.4, "mean_absolute_difference_in_changes_between_members_as_percent_of_their_mean_size": 17.2}, "RPBE against r²SCAN": {"on_each_member's_sign": {"agree": 3, "disagree": 0}, "on_each_pair's_order": {"agree": 2, "disagree": 0, "too_close_to_tell": 1}, "mean_difference": -0.203, "mean_absolute_difference_as_percent_of_the_mean_size": 10.6, "mean_absolute_difference_in_changes_between_members_as_percent_of_their_mean_size": 6.9}}}]}